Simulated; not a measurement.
{"series": "Adsorption of the compounds MF4 on Si(100)-(2×1), with one Cl on each dimer atom", "what_changes": "the central atom M", "about": "These values are gathered from the members' own records, and the series may have further members that aren't given here. A pair of members is compared in the methods that have both. The methods disagree on it if two put it in opposite orders, each by more than any stated margin, and it's otherwise too close to tell if one is within that margin. Signs are counted likewise. A percentage is null where the mean size is within the margin. Agreement between methods doesn't show that they're right.", "quantities": [{"quantity": "adsorption energy, in eV", "methods_and_checks": ["Plane-wave PAW DFT, with one adsorbate in a periodic slab's cell. A learned potential proposed the poses, r²SCAN+rVV10 relaxed the best, and the other functionals took its lowest structure, which they relaxed again on metals and left as it was elsewhere, so another form may be lower in them. Each value is for the lowest structure found in which the adsorbate stays whole, counted from the clean slab and the free adsorbate, and is negative for binding. A member that reacted in every start, or in effect in its lowest structure, is missing. Reactions weren't searched for and no barrier was calculated, so a member with no remark on a lower product may be only metastable too. Members can also differ in their cell, as each one's coverage shows, and unlike surfaces in their slab's thickness and in how fully they're ended."], "members": [{"member": "CF4", "note": "0.8 per nm²; no bond to the surface; its class is unchecked against measurements", "r²SCAN+rVV10": -0.16, "rev-vdW-DF2": -0.11, "RPBE-D3": -0.08, "HSE06-D3": -0.1, "ωB97M-V": -0.14}, {"member": "SiF4", "note": "0.8 per nm²; no bond to the surface; its class is unchecked against measurements", "r²SCAN+rVV10": -0.18, "rev-vdW-DF2": -0.13, "RPBE-D3": -0.13, "HSE06-D3": -0.18, "ωB97M-V": -0.17}, {"member": "SF4", "note": "0.8 per nm²; no bond to the surface; the search also met a lower product of a reaction, at -2.54 eV in r²SCAN+rVV10; its class is unchecked against measurements", "r²SCAN+rVV10": -0.24, "rev-vdW-DF2": -0.19, "RPBE-D3": -0.17, "HSE06-D3": -0.22, "ωB97M-V": -0.24}, {"member": "HfF4", "note": "0.8 per nm²; Hf bonded to the surface's Cl at 2.92 Å; the search also met a lower product of a reaction, at -0.79 eV in r²SCAN+rVV10; its class is unchecked against measurements", "r²SCAN+rVV10": -0.61, "rev-vdW-DF2": -0.37, "RPBE-D3": -0.09, "HSE06-D3": -0.51, "ωB97M-V": -0.65}], "agreement": {"margin": 0.05, "all methods": {"on_each_member's_sign": {"agree": 4, "disagree": 0}, "on_each_pair's_order": {"agree": 1, "disagree": 1, "too_close_to_tell": 4}}, "rev-vdW-DF2 against r²SCAN+rVV10": {"on_each_member's_sign": {"agree": 4, "disagree": 0}, "on_each_pair's_order": {"agree": 5, "disagree": 0, "too_close_to_tell": 1}, "mean_difference": 0.0975, "mean_absolute_difference_as_percent_of_the_mean_size": 32.8, "mean_absolute_difference_in_changes_between_members_as_percent_of_their_mean_size": 40.4}, "RPBE-D3 against r²SCAN+rVV10": {"on_each_member's_sign": {"agree": 4, "disagree": 0}, "on_each_pair's_order": {"agree": 1, "disagree": 1, "too_close_to_tell": 4}, "mean_difference": 0.18, "mean_absolute_difference_as_percent_of_the_mean_size": 60.5, "mean_absolute_difference_in_changes_between_members_as_percent_of_their_mean_size": 100.7}, "HSE06-D3 against r²SCAN+rVV10": {"on_each_member's_sign": {"agree": 4, "disagree": 0}, "on_each_pair's_order": {"agree": 4, "disagree": 0, "too_close_to_tell": 2}, "mean_difference": 0.045, "mean_absolute_difference_as_percent_of_the_mean_size": 15.1, "mean_absolute_difference_in_changes_between_members_as_percent_of_their_mean_size": 24.1}, "ωB97M-V against r²SCAN+rVV10": {"on_each_member's_sign": {"agree": 4, "disagree": 0}, "on_each_pair's_order": {"agree": 5, "disagree": 0, "too_close_to_tell": 1}, "mean_difference": -0.0025, "mean_absolute_difference_as_percent_of_the_mean_size": 5.9, "mean_absolute_difference_in_changes_between_members_as_percent_of_their_mean_size": 13.5}}}]}